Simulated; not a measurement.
{"series": "Ru clusters on Ru(0001)", "what_changes": "the number of atoms", "about": "These values are gathered from the members' own records, and the series may have further members that aren't given here. A pair of members is compared in the methods that have both. The methods disagree on it if two put it in opposite orders, each by more than any stated margin, and it's otherwise too close to tell if one is within that margin. Signs are counted likewise. A percentage is null where the mean size is within the margin. Agreement between methods doesn't show that they're right.", "quantities": [{"quantity": "binding of the last atom, against a lone adatom, in eV", "methods_and_checks": ["Slab DFT in our DFT code, on the lowest flat and heaped clusters that a search with learned potentials and DFT found. Each semilocal method relaxed those, and any hybrid's or VASP's values are single points. A positive binding is a gain. One that breaks or much stretches a bond of the slab counts as reacted, and is used only where no other was found, or where most clusters react. A cluster is heaped if an atom sits on top of others, or stands over 1.2 Å above one and clearly further from the slab, so an upright one counts. Any other is called flat, and can be tilted, puckered or even three-dimensional. Either may be a saddle. This method missed our own marks against measurements. In r²SCAN+rVV10, dimers' binding on metals had a median error of 47% (0.09 eV; always guessing the measured median gives 34%), too strong in 6 of 14, with the right sign in 10 of 11 changes over 0.1 eV. Lone atoms' binding, nearly all on metals, had a median error of 26% (0.53 eV; always guessing the measured median gives 15%), too strong in 21 of 26, with the right sign in 48 of 62 changes over 0.1 eV. Whether the flat cluster of six is the lower gave the observed wetting in 50 of 59 pairs, and wrongly said 'wets' in 9 and 'does not wet' in 0, while guessing that metals alone are wetted gets 50. No nitride, silica or passivated face was among these. The search can miss a form's lowest cluster, and the slab, its mesh or a sheet's cell can be too small. A search of twice the effort from another seed, on 25 random pairs whose surface mostly stays intact, ended over 0.1 eV lower for 8 of 129 structures and as much higher for 1 (by at most 1.2 eV, or 11% of that one's binding against free atoms). It found 6 forms that the first hadn't, and missed 3. With a denser mesh (and a metal one layer thicker) or a wider sheet, the binding per atom of 12 clusters of four against free atoms moved by at most 0.09 eV (2%). Heaped less flat moved by at most 0.11 eV (10% of its mean size), but for one case whose new search missed the lowest heap, by 2.0 eV."], "members": [{"member": "2 atoms", "r²SCAN+rVV10": 0.23, "RPBE": 0.21, "PBEsol": 0.34}, {"member": "3 atoms", "r²SCAN+rVV10": 0.76, "RPBE": 0.69, "PBEsol": 0.9}, {"member": "4 atoms", "note": "Its own record lists doubts.", "r²SCAN+rVV10": 0.5, "RPBE": 0.38, "PBEsol": 0.62}, {"member": "5 atoms", "note": "Its own record lists doubts.", "r²SCAN+rVV10": 0.95, "RPBE": 0.79, "PBEsol": 1.02}, {"member": "6 atoms", "note": "Its own record lists doubts.", "r²SCAN+rVV10": 1.02, "RPBE": 0.82, "PBEsol": 1.04}], "agreement": {"margin": 0.05, "all methods": {"on_each_member's_sign": {"agree": 5, "disagree": 0}, "on_each_pair's_order": {"agree": 9, "disagree": 0, "too_close_to_tell": 1}}, "RPBE against r²SCAN+rVV10": {"on_each_member's_sign": {"agree": 5, "disagree": 0}, "on_each_pair's_order": {"agree": 9, "disagree": 0, "too_close_to_tell": 1}, "mean_difference": -0.114, "mean_absolute_difference_as_percent_of_the_mean_size": 16.5, "mean_absolute_difference_in_changes_between_members_as_percent_of_their_mean_size": 22.2}, "PBEsol against r²SCAN+rVV10": {"on_each_member's_sign": {"agree": 5, "disagree": 0}, "on_each_pair's_order": {"agree": 9, "disagree": 0, "too_close_to_tell": 1}, "mean_difference": 0.092, "mean_absolute_difference_as_percent_of_the_mean_size": 13.3, "mean_absolute_difference_in_changes_between_members_as_percent_of_their_mean_size": 14.3}}}, {"quantity": "energy per atom over the bulk metal, in eV", "methods_and_checks": ["Slab DFT in our DFT code, on the lowest flat and heaped clusters that a search with learned potentials and DFT found. Each semilocal method relaxed those, and any hybrid's or VASP's values are single points. A positive binding is a gain. One that breaks or much stretches a bond of the slab counts as reacted, and is used only where no other was found, or where most clusters react. A cluster is heaped if an atom sits on top of others, or stands over 1.2 Å above one and clearly further from the slab, so an upright one counts. Any other is called flat, and can be tilted, puckered or even three-dimensional. Either may be a saddle. This method missed our own marks against measurements. In r²SCAN+rVV10, dimers' binding on metals had a median error of 47% (0.09 eV; always guessing the measured median gives 34%), too strong in 6 of 14, with the right sign in 10 of 11 changes over 0.1 eV. Lone atoms' binding, nearly all on metals, had a median error of 26% (0.53 eV; always guessing the measured median gives 15%), too strong in 21 of 26, with the right sign in 48 of 62 changes over 0.1 eV. Whether the flat cluster of six is the lower gave the observed wetting in 50 of 59 pairs, and wrongly said 'wets' in 9 and 'does not wet' in 0, while guessing that metals alone are wetted gets 50. No nitride, silica or passivated face was among these. The search can miss a form's lowest cluster, and the slab, its mesh or a sheet's cell can be too small. A search of twice the effort from another seed, on 25 random pairs whose surface mostly stays intact, ended over 0.1 eV lower for 8 of 129 structures and as much higher for 1 (by at most 1.2 eV, or 11% of that one's binding against free atoms). It found 6 forms that the first hadn't, and missed 3. With a denser mesh (and a metal one layer thicker) or a wider sheet, the binding per atom of 12 clusters of four against free atoms moved by at most 0.09 eV (2%). Heaped less flat moved by at most 0.11 eV (10% of its mean size), but for one case whose new search missed the lowest heap, by 2.0 eV."], "members": [{"member": "2 atoms", "r²SCAN+rVV10": 1.29, "RPBE": 1.09, "PBEsol": 1.36}, {"member": "3 atoms", "r²SCAN+rVV10": 1.08, "RPBE": 0.89, "PBEsol": 1.11}, {"member": "4 atoms", "note": "Its own record lists doubts.", "r²SCAN+rVV10": 1.03, "RPBE": 0.87, "PBEsol": 1.06}, {"member": "5 atoms", "note": "Its own record lists doubts.", "r²SCAN+rVV10": 0.92, "RPBE": 0.78, "PBEsol": 0.95}, {"member": "6 atoms", "note": "Its own record lists doubts.", "r²SCAN+rVV10": 0.83, "RPBE": 0.71, "PBEsol": 0.87}], "agreement": {"margin": 0.04, "all methods": {"on_each_member's_sign": {"agree": 5, "disagree": 0}, "on_each_pair's_order": {"agree": 9, "disagree": 0, "too_close_to_tell": 1}}, "RPBE against r²SCAN+rVV10": {"on_each_member's_sign": {"agree": 5, "disagree": 0}, "on_each_pair's_order": {"agree": 9, "disagree": 0, "too_close_to_tell": 1}, "mean_difference": -0.162, "mean_absolute_difference_as_percent_of_the_mean_size": 15.7, "mean_absolute_difference_in_changes_between_members_as_percent_of_their_mean_size": 19.4}, "PBEsol against r²SCAN+rVV10": {"on_each_member's_sign": {"agree": 5, "disagree": 0}, "on_each_pair's_order": {"agree": 10, "disagree": 0}, "mean_difference": 0.04, "mean_absolute_difference_as_percent_of_the_mean_size": 3.9, "mean_absolute_difference_in_changes_between_members_as_percent_of_their_mean_size": 8.3}}}, {"quantity": "heaped less flat, for the whole cluster (positive if flat is lower), in eV", "methods_and_checks": ["Slab DFT in our DFT code, on the lowest flat and heaped clusters that a search with learned potentials and DFT found. Each semilocal method relaxed those, and any hybrid's or VASP's values are single points. A positive binding is a gain. One that breaks or much stretches a bond of the slab counts as reacted, and is used only where no other was found, or where most clusters react. A cluster is heaped if an atom sits on top of others, or stands over 1.2 Å above one and clearly further from the slab, so an upright one counts. Any other is called flat, and can be tilted, puckered or even three-dimensional. Either may be a saddle. This method missed our own marks against measurements. In r²SCAN+rVV10, dimers' binding on metals had a median error of 47% (0.09 eV; always guessing the measured median gives 34%), too strong in 6 of 14, with the right sign in 10 of 11 changes over 0.1 eV. Lone atoms' binding, nearly all on metals, had a median error of 26% (0.53 eV; always guessing the measured median gives 15%), too strong in 21 of 26, with the right sign in 48 of 62 changes over 0.1 eV. Whether the flat cluster of six is the lower gave the observed wetting in 50 of 59 pairs, and wrongly said 'wets' in 9 and 'does not wet' in 0, while guessing that metals alone are wetted gets 50. No nitride, silica or passivated face was among these. The search can miss a form's lowest cluster, and the slab, its mesh or a sheet's cell can be too small. A search of twice the effort from another seed, on 25 random pairs whose surface mostly stays intact, ended over 0.1 eV lower for 8 of 129 structures and as much higher for 1 (by at most 1.2 eV, or 11% of that one's binding against free atoms). It found 6 forms that the first hadn't, and missed 3. With a denser mesh (and a metal one layer thicker) or a wider sheet, the binding per atom of 12 clusters of four against free atoms moved by at most 0.09 eV (2%). Heaped less flat moved by at most 0.11 eV (10% of its mean size), but for one case whose new search missed the lowest heap, by 2.0 eV."], "members": [{"member": "4 atoms", "note": "Its own record lists doubts.", "r²SCAN+rVV10": 1.67, "RPBE": 1.29, "PBEsol": 1.63}, {"member": "5 atoms", "note": "Its own record lists doubts.", "r²SCAN+rVV10": 1.53, "RPBE": 1.26, "PBEsol": 1.59}, {"member": "6 atoms", "note": "Its own record lists doubts.", "r²SCAN+rVV10": 1.64, "RPBE": 1.33, "PBEsol": 1.58}], "agreement": {"margin": 0.05, "all methods": {"on_each_member's_sign": {"agree": 3, "disagree": 0}, "on_each_pair's_order": {"agree": 0, "disagree": 0, "too_close_to_tell": 3}}, "RPBE against r²SCAN+rVV10": {"on_each_member's_sign": {"agree": 3, "disagree": 0}, "on_each_pair's_order": {"agree": 1, "disagree": 0, "too_close_to_tell": 2}, "mean_difference": -0.32, "mean_absolute_difference_as_percent_of_the_mean_size": 19.8, "mean_absolute_difference_in_changes_between_members_as_percent_of_their_mean_size": 78.6}, "PBEsol against r²SCAN+rVV10": {"on_each_member's_sign": {"agree": 3, "disagree": 0}, "on_each_pair's_order": {"agree": 0, "disagree": 0, "too_close_to_tell": 3}, "mean_difference": -0.0133, "mean_absolute_difference_as_percent_of_the_mean_size": 3.3, "mean_absolute_difference_in_changes_between_members_as_percent_of_their_mean_size": 85.7}}}]}